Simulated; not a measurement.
{"series": "The midpoint of the slip by 1/2[1 -1 1] on (1 1 0) in bcc W(1−x)Ru(x)", "what_changes": "the composition", "about": "These values are gathered from the members' own records, and the series may have further members that aren't given here. A pair of members is compared in the methods that have both. The methods disagree on it if two put it in opposite orders, each by more than any stated margin, and it's otherwise too close to tell if one is within that margin. Signs are counted likewise. A percentage is null where the mean size is within the margin. Agreement between methods doesn't show that they're right.", "quantities": [{"quantity": "the fault's energy, in mJ/m²", "methods_and_checks": ["r²SCAN relaxed a member in the DFT code, with plane waves and PAW, and any other functional is a single point on that structure, scaled to its own volume but for HSE06 and TASK. The energy of slip hasn't been checked against measurements."], "members": [{"member": "x = 0", "r2SCAN": 1951.0, "PBEsol": 1829.0, "RPBE": 1709.0}, {"member": "x = 0.083", "note": "Its 3 quasirandom cells span 5.7 mJ/m².", "r2SCAN": 1592.0, "PBEsol": 1492.0, "RPBE": 1387.0}], "agreement": {"margin": 3.0, "all methods": {"on_each_member's_sign": {"agree": 2, "disagree": 0}, "on_each_pair's_order": {"agree": 1, "disagree": 0}}, "PBEsol against r2SCAN": {"on_each_member's_sign": {"agree": 2, "disagree": 0}, "on_each_pair's_order": {"agree": 1, "disagree": 0}, "mean_difference": -111.0, "mean_absolute_difference_as_percent_of_the_mean_size": 6.3, "mean_absolute_difference_in_changes_between_members_as_percent_of_their_mean_size": 6.1}, "RPBE against r2SCAN": {"on_each_member's_sign": {"agree": 2, "disagree": 0}, "on_each_pair's_order": {"agree": 1, "disagree": 0}, "mean_difference": -224.0, "mean_absolute_difference_as_percent_of_the_mean_size": 12.6, "mean_absolute_difference_in_changes_between_members_as_percent_of_their_mean_size": 10.3}}}]}